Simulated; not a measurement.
{"series": "Pt in place of Rh at the dislocations of Rh", "what_changes": "the dislocation", "about": "These values are gathered from the members' own records, and the series may have further members that aren't given here. A pair of members is compared in the methods that have both. The methods disagree on it if two put it in opposite orders, each by more than any stated margin, and it's otherwise too close to tell if one is within that margin. Signs are counted likewise. A percentage is null where the mean size is within the margin. Agreement between methods doesn't show that they're right.", "quantities": [{"quantity": "the binding energy at the best place found, in eV (positive for attraction)", "methods_and_checks": ["Plane-wave PAW DFT, on periodic arrays of dislocations 1 to 4 nm apart. PBEsol relaxed the structures, or RPBE those of Fe, Co and Ni, and the other methods are single points. This kind of calculation narrowly missed its check against measurements. r²SCAN gave 9 of 13 bindings within a factor of 1.5 (median error 18%), while H in Al, N in Fe, O in Ta and Ag in Al were 36 to 70% too weak. Differences between like cases had 13 of 16 signs right, but a median error of 53%, where 50% was allowed. That covers only the hosts Al, Fe, Ni, Cu, Ag, Ta and W."], "members": [{"member": "1/2⟨110⟩ edge dislocation", "PBEsol": 0.13, "r²SCAN": 0.13, "RPBE": 0.12}, {"member": "1/2⟨110⟩ 60° dislocation", "PBEsol": 0.13, "r²SCAN": 0.12, "RPBE": 0.11}], "agreement": {"margin": 0.03, "all methods": {"on_each_member's_sign": {"agree": 2, "disagree": 0}, "on_each_pair's_order": {"agree": 0, "disagree": 0, "too_close_to_tell": 1}}, "r²SCAN against PBEsol": {"on_each_member's_sign": {"agree": 2, "disagree": 0}, "on_each_pair's_order": {"agree": 0, "disagree": 0, "too_close_to_tell": 1}, "mean_difference": -0.005, "mean_absolute_difference_as_percent_of_the_mean_size": 3.8, "mean_absolute_difference_in_changes_between_members_as_percent_of_their_mean_size": null}, "RPBE against PBEsol": {"on_each_member's_sign": {"agree": 2, "disagree": 0}, "on_each_pair's_order": {"agree": 0, "disagree": 0, "too_close_to_tell": 1}, "mean_difference": -0.015, "mean_absolute_difference_as_percent_of_the_mean_size": 11.5, "mean_absolute_difference_in_changes_between_members_as_percent_of_their_mean_size": null}}}]}